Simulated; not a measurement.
{"property": "energy of slip along a plane", "host": "PbS", "host_structure": "rock-salt", "slip": "slip by 1/6[-1 -1 2] on (1 1 1)", "series": ["The slip by 1/6[-1 -1 2] on (1 1 1) in rock-salt crystals", "Slip in rock-salt PbS"], "definition": "It's the generalised stacking-fault energy: the excess over the perfect crystal, for each unit of area, as the crystal above a plane slips on that below. Its highest value is the unstable fault energy, and isn't a dislocation's Peierls barrier. On the straight path the atoms and the cell relax only along the normal. No atom relaxes along the vector, and the plane keeps its smallest cell, so a lower route may exist.", "method": "r²SCAN, with plane waves and PAW, in a leaning periodic cell of 12 atoms with no vacuum, and one slip plane in its 21 Å. The learned potential PET-MAD mapped 99 shifts, up to 0.8 Å to either side of the straight path. It found no route over 4% lower, and r²SCAN's top fell by under 2% when it was shaken and freed sideways. The plane waves faded out smoothly about a cutoff of 330 eV, with Gaussian smearing of 0.05 eV, and energies are taken to zero width. It was relaxed on 7×7×1 k-points, and its energy is on 11×11×1. The DFT code's search for lower electronic states ran on each final structure, and included magnetic ones. HSE06, PBEsol and LDA repeated the highest points and the end as single points on r²SCAN's structures, at 300, 300 and 300 eV. The structures were scaled by 0.988 for PBEsol and 0.979 for LDA, which brings the pure host to that functional's own volume. HSE06 took the coarser mesh, and its energies add r²SCAN's change from that to the finer one. There is no spin–orbit coupling, and no vibration or temperature. Neighbours are listed out to 3.64 Å, or to 1.22 times the nearest one's distance if that is more.", "known_errors": "The energy of slip hasn't been checked against measurements. Cells half as long again moved six curves' tops by 0.3% on average. A search on a wider grid, with about four times the points, found no lower unbroken path for any of 20 curves drawn at random.", "doubts": ["Some of these results are doubtful; see the notes after them."], "geometry_r2SCAN": {"vector_in_the_printed_cells_ang": [-2.112, -1.22, 0.0], "its_length_ang": 2.439, "gap_between_the_atomic_planes_ang": 1.725}, "straight_path": {"highest_energy_mJ_per_m2": {"r2SCAN": 325, "HSE06": 322, "PBEsol": 361, "LDA": 396}, "agreement": "The methods agree on the sign. They span 74, or 21% of their mean size.", "its_share_of_the_vector": 0.78, "steepest_slope_r2SCAN_GPa": 2.96, "curve_r2SCAN": {"share_of_the_vector": [0.1, 0.2, 0.3, 0.4, 0.5, 0.6, 0.7, 0.78, 0.8, 0.9, 1.0], "energy_mJ_per_m2": [35.5, 104, 174, 233, 277, 307, 322, 325, 325, 319, 314], "restoring_stress_GPa": [2.43, 2.92, 2.64, 2.1, 1.5, 0.9, 0.35, -0.01, -0.09, -0.3, 0.0], "expansion_along_the_normal_ang": [0.05, 0.18, 0.31, 0.42, 0.49, 0.53, 0.54, 0.53, 0.52, 0.45, 0.42], "gap_on_the_mesh_eV": [1.34, 1.33, 1.3, 1.26, 1.25, 1.25, 1.26, 1.3, 1.3, 1.32, 1.36], "shortest_distance_across_the_plane_ang": ["Pb–S 2.95", "Pb–S 2.96", "Pb–S 2.98", "Pb–S 3.00", "Pb–S 3.02", "Pb–S 3.04", "Pb–S 3.06", "Pb–S 3.09", "Pb–S 3.10", "Pb–S 3.13", "Pb–S 3.20"]}, "at_the_highest_point_r2SCAN": {"on_the_coarser_mesh_mJ_per_m2": 326, "nearest_inequivalent_atoms": [{"element": "Pb", "height_ang": -4.61, "neighbours_ang": "3 S at 2.888, 3 S at 3.120", "bader_charge_e": 1.05}, {"element": "S", "height_ang": -2.66, "neighbours_ang": "3 Pb at 2.909, 3 Pb at 3.120", "bader_charge_e": -1.05}, {"element": "Pb", "height_ang": -1.08, "neighbours_ang": "3 S at 2.909, 2 S at 3.092", "bader_charge_e": 1.03}, {"element": "S", "height_ang": 1.08, "neighbours_ang": "3 Pb at 2.900, 2 Pb at 3.092", "bader_charge_e": -1.04}, {"element": "Pb", "height_ang": 2.64, "neighbours_ang": "3 S at 2.900, 3 S at 3.123", "bader_charge_e": 1.06}, {"element": "S", "height_ang": 4.6, "neighbours_ang": "3 Pb at 2.888, 3 Pb at 3.123", "bader_charge_e": -1.06}], "cell_ang": [[4.225, 0.0, 0.0], [2.112, 3.659, 0.0], [-1.648, -0.951, 21.225]], "atoms_ang": ["S 4.225 2.439 0.709", "Pb 2.112 1.220 2.256", "S 0.000 0.000 4.201", "Pb 4.225 2.439 5.747", "S 2.112 1.220 7.693", "Pb 0.000 0.000 9.277", "S 2.577 1.488 11.429", "Pb 0.465 0.268 12.998", "S 4.689 2.707 14.949", "Pb 2.577 1.488 16.494", "S 0.465 0.268 18.442", "Pb 4.689 2.707 19.988"]}}, "energy_at_the_straight_path's_end_mJ_per_m2": {"r2SCAN": 314, "HSE06": 313, "PBEsol": 324, "LDA": 349}, "perfect_crystal_r2SCAN": {"space_group": "Fm-3m (225)", "unstrained_cell_to_which_the_indices_refer": {"a_ang": 5.975, "b_ang": 5.975, "c_ang": 5.975, "alpha": 90.0, "beta": 90.0, "gamma": 90.0}, "bulk_modulus_at_fixed_shape_and_sites_GPa": 58, "unstrained_gap_eV": 0.69, "atoms": [{"element": "S", "neighbours_ang": "6 Pb at 2.987", "bader_charge_e": -1.06}, {"element": "Pb", "neighbours_ang": "6 S at 2.987", "bader_charge_e": 1.06}]}, "notes_on_the_results": {"doubts": ["Bonds far from the fault changed by up to 0.13 Å (4%), so the crystal is soft or unstable, and the energy depends on the cell's height."]}, "run_times": ["r²SCAN relaxation of the perfect crystal, in the DFT code (2 atoms): 12 s on 8 vCPUs (AMD EPYC).", "a search of paths of slip on the learned potential PET-MAD (8 atoms): 24 s on 16 vCPUs (Intel Xeon).", "r²SCAN single points of the perfect crystal, in the DFT code (12 atoms): 35 s on 8 vCPUs (Intel Xeon).", "r²SCAN relaxations and single points along a slip, in the DFT code, 3 runs (12 atoms): 25 to 225 s each on 16 vCPUs (AMD EPYC, AMD EPYC 9755).", "HSE06 single points on r²SCAN's structures, in the DFT code (12 atoms): 193 s on 16 vCPUs (Intel Xeon).", "PBEsol search for the perfect crystal's volume, in the DFT code (2 atoms): 6 s on 8 vCPUs (AMD EPYC 9755).", "PBEsol single points on r²SCAN's structures, in the DFT code (12 atoms): 32 s on 16 vCPUs (AMD EPYC).", "LDA search for the perfect crystal's volume, in the DFT code (2 atoms): 5 s on 8 vCPUs (AMD EPYC 9755).", "LDA single points on r²SCAN's structures, in the DFT code (12 atoms): 34 s on 16 vCPUs (Intel Xeon Platinum 8488C)."]}